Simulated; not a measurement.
{"formula": "Lu3Y13O24", "space_group": "C2", "property": "Bader charges", "method": {"name": "r²SCAN, with Bader's analysis of the density", "program": "our DFT code", "known_error": "In our tests on over 100 crystals, our DFT code's and VASP's mean charges of an element differed by 0.01 e in the median, and by about 0.3 e at most, in perchlorates, where our DFT code's match a calculation with all the electrons."}, "notes": ["A Bader charge is not an oxidation state: in a salt it's usually smaller, and in an alloy it also counts how the atoms share the space.", "Our own script averages the atoms' charges, and gives any maximum of the density on a bond between two like atoms of a non-metal or metalloid to those atoms.", "The remaining notes are on the crystal's structure and ground state.", "The gap in r²SCAN is typically 20 to 30% too narrow, by our tests."], "structure": {"cell": {"a": 14.93, "b": 10.558, "c": 10.562, "beta": 134.95}, "sites": [["Lu", "2a", 0, 0, 0], ["Lu", "4c", 0.2496, 0.0335, 0.5321], ["Y", "2a", 0, 0.502, 0], ["Y", "2b", 0, 0.0647, 0.5], ["Y", "2b", 0, 0.5656, 0.5], ["Y", "4c", 0.0315, 0.2825, 0.7822], ["Y", "4c", 0.033, 0.7838, 0.2826], ["Y", "4c", 0.2493, 0.0328, 0.0323], ["Y", "4c", 0.2483, 0.2821, 0.2506], ["Y", "4c", 0.2503, 0.784, 0.2519], ["O", "4c", 0.1067, 0.1515, 0.0104], ["O", "4c", 0.1088, 0.4128, 0.7073], ["O", "4c", 0.1105, 0.6533, 0.2095], ["O", "4c", 0.1107, 0.9132, 0.5118], ["O", "4c", 0.1187, 0.8817, 0.9805], ["O", "4c", 0.1209, 0.6857, 0.7612], ["O", "4c", 0.1217, 0.1824, 0.4787], ["O", "4c", 0.1215, 0.3848, 0.2653], ["O", "4c", 0.1516, 0.1425, 0.7814], ["O", "4c", 0.151, 0.9285, 0.2814], ["O", "4c", 0.1516, 0.4231, 0.0222], ["O", "4c", 0.1528, 0.6403, 0.5207]], "relaxed_in": "r²SCAN", "starting_structure": "a guess, made by putting other elements into another crystal's structure, and relaxing or resizing it with learned potentials"}, "values": {"mean_charges_e": {"Lu": 2.18, "Y": 2.21, "O": -1.47}, "mean_basin_volumes_Å3": {"Lu": 12.5, "Y": 12.9, "O": 16.0}}, "ground_state": {"method": "r²SCAN", "program": "our DFT code", "energy_above_hull_meV_per_atom": 2, "magnetic_order": "none"}, "run_times": {"this_property": ["Our DFT code, r²SCAN single point with Bader charges (40 atoms, 4×4×4 k-mesh): 42 s on 16 vCPUs (AMD EPYC)."]}}